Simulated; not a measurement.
{"film": "amorphous InGaZnO₄ of low density (5.24 g/cm³)", "defect": "one F in place of an O", "method": "Plane-wave PAW DFT in our DFT code, at the one k-point (¼, ¼, ¼) and at the film's own fixed lattice. r²SCAN found the structures, with the middle of a smooth cutoff at 330 eV in the searches and then at 540 eV. HSE06, DD-PBE0 and HISS are single points at those structures, at 510 eV. DD-PBE0 has 1/ε∞ = 0.307 of exact exchange, by the film's calculated ε∞, and HISS is a double range-separated hybrid. An even number of electrons was relaxed without spin, and then tested for a lower magnetic state in r²SCAN, but not in the hybrids. \"HSE06, relaxed\" is no single point, but has each structure converged again in HSE06. At each charge DFT relaxed starting structures about the site. Where a first round of those gave a form of the wanted sort, with an even number of electrons, a learned potential proposed more. The lowest form of that sort was taken, which needn't be the lowest in the cell. Where hops were searched, it then settled, step by step, into any lower minimum that it reaches with its charge kept, either over less than 0.2 eV or, if that minimum is no hop away, by a way no higher than its lowest hop. The film wasn't annealed about it. At +1 it's the ion F⁻ at the chosen O's site, or within 2.5 Å of it. At −1, r²SCAN searched for a form that traps two further electrons on metals, of which one lies within 4.2 Å of that site or of the ion. Where there is none, or the level (+1/−1) lies over the conduction edge, it's a shallow donor as far as this search shows, and any such trap is at most metastable. Its starts had the ion at or beside its site, so that form and level are for an ion that has had no time to diffuse away. Parting into a neutral vacancy and a distant ion is often lower, and is estimated apart, where both were calculated. That adds the vacancy's formation energy to that of the added ion that is its cell's lowest in r²SCAN, with no interaction or barrier. Charge 0 wasn't searched, since all three traps of one electron that we tested gave it to the band in a larger cell. A hop moves the defect by over 1.5 Å, or changes which anions are bonded to each other. It keeps its charge all the way, and in r²SCAN has a barrier back of at least 0.15 eV. Ways on which the charge leaves for a band weren't aimed at, and don't count. A move of under 2.5 Å counts only if the ion both loses a metal and gains one. Changing places with an O was hardly searched. A hop may only cross the void that it's in, and leaving that can take several times as much, so the lowest doesn't show how mobile it is. Its hops were aimed at places between the film's atoms. Most leave its own site vacant, though an O may move in. Those by way of a second vacancy, which may be far lower, weren't searched. A hop's barrier is r²SCAN's highest saddle over the start, with no zero-point energy or correction for images. Where it has several, those within 0.1 eV of that one were tested too, and some lower ones, as where its prefactor is large. Its rate adds the waiting time over any of them that lengthens the wait by a quarter or more in some method. An untested one may still be the slowest. A rate is along that one way, and counts no time in any minimum but the start. A hop's end may fall further. A single hop may be undone, so these aren't the activation energies of diffusion. Rates are from harmonic transition-state theory with quantum modes and no thermal expansion, times Skodje and Truhlar's tunnelling factor for a parabolic barrier. A prefactor is one saddle's rate divided by exp(−barrier/kT), so it includes the zero-point energy, which the barrier leaves out. Every method's rate has r²SCAN's prefactor, in which any other mode within 15 cm⁻¹ of zero counts as 15. A hop is a site's lowest of its sort in r²SCAN, even where the defect would sooner ionise. A site has no value where none of that sort was converged, and may have none where its search suggests a lower one, so those that have one needn't be typical. Nor has it one in a method in which the hop is shallow, with a filled level at its start or a counted saddle over the conduction edge or within 0.3 eV of it. Of a site's hops that end with the same sort of bonds among anions, only the lowest counts, and none does where a lower way was left unjoined. Two sites that lead to one form and hop count once. Each quantity is over the sites that have it in all the methods shown, if there are at least four, and a method that lacks over a fifth of its sites isn't shown. Any groups are by the metals about the defect's anion at the start.", "film's_making": "The film is modelled by 8 cubic, periodic and stoichiometric cells of 168 atoms, with no surface and no hydrogen of their own. A learned potential cooled each from a melt, at 10 K/ps from 1,900 to 700 K, in a swollen box that it then released, which left it less dense, with wider voids. r²SCAN relaxed the cells to zero pressure, though a cube keeps a shear stress of about 1 GPa, and aged them: it put a vacancy (neutral, and +2) or a proton at each O, or a hydride beside each metal atom, relaxed, undid that and relaxed again, and kept any form that was over 0.04 eV lower with no O–O or metal–metal bond. A wider search can still find lower ones. A sputtered or ALD film isn't made so, and its structure may differ.", "known_errors": {"hops": "At 14 sites of seven such defects in two compositions, r²SCAN's search was repeated with about twice the starts and paths. Two, of F and Cl in an O's place, found lower starts and hadn't ended. Of the others' 14 lowest barriers, eight stayed within 0.05 eV, and six fell, by 3 to 23%, so a lower hop is often missed. Converged again in cells four times as large, in r²SCAN at the lower cutoff, 13 barriers moved by 0.06 eV (root mean square; 4% of their mean), and one of them by about 20%. Another, which moves 26 atoms, didn't converge there. At the same structures, 94 r²SCAN barriers, none of them O₂'s, differed in VASP by 0.05 eV (root mean square; 4% of their mean), and the oxide ion's by 9%. Against the RPA at the same structures, 131 barriers of F, Cl, N₂ and the oxide ion differed by 8% in r²SCAN, 4% in HSE06, 5% in DD-PBE0 and 14% in HISS (root mean squares, over their mean of 1.3 eV). These defects' prefactors weren't tested, and nor was the harmonic approximation."}, "lab_check": {"hops": "We know of no measured barrier or rate that is surely this defect's, so these values are unchecked."}, "density_g/cm³": 5.24, "sites": "16 in 8 cells, each an O that was chosen at random, apart from its cell's others", "of_which_are_in_a_lower_form_of_their_cell,_to_which_the_defect_led,_and_needn't_be_typical": 1, "sites_at_which_a_hop_was_found,_by_charge": {"+1": 16}, "the barrier of the lowest hop found at charge +1 (F moves to another place), in eV": {"sites": 16, "mean": {"r²SCAN": 1.23, "HSE06": 1.27, "DD-PBE0": 1.31, "HISS": 1.39, "HSE06, relaxed": 1.26}, "standard_deviation": {"r²SCAN": 0.66, "HSE06": 0.71, "DD-PBE0": 0.72, "HISS": 0.76, "HSE06, relaxed": 0.71}, "least": {"r²SCAN": 0.48, "HSE06": 0.33, "DD-PBE0": 0.4, "HISS": 0.52, "HSE06, relaxed": 0.36}, "most": {"r²SCAN": 2.71, "HSE06": 2.91, "DD-PBE0": 3.0, "HISS": 3.19, "HSE06, relaxed": 2.92}, "HSE06's_mean_by_the_metals": {"GaZn": "0.70 at 3 sites", "InZn2": "1.25 at 3 sites"}}, "log10 of the rate per second of the lowest hop found at charge +1 (F moves to another place), at 100 °C": {"sites": 16, "mean": {"r²SCAN": -3.2, "HSE06": -3.7, "DD-PBE0": -4.3, "HISS": -5.4, "HSE06, relaxed": -3.7}, "standard_deviation": {"r²SCAN": 8.8, "HSE06": 9.5, "DD-PBE0": 9.6, "HISS": 10.2, "HSE06, relaxed": 9.4}}, "log10 of the rate per second of the lowest hop found at charge +1 (F moves to another place), at 250 °C": {"sites": 16, "mean": {"r²SCAN": 1.5, "HSE06": 1.1, "DD-PBE0": 0.7, "HISS": -0.1, "HSE06, relaxed": 1.2}, "standard_deviation": {"r²SCAN": 6.2, "HSE06": 6.7, "DD-PBE0": 6.9, "HISS": 7.3, "HSE06, relaxed": 6.7}}, "log10 of the rate per second of the lowest hop found at charge +1 (F moves to another place), at 400 °C": {"sites": 16, "mean": {"r²SCAN": 4.2, "HSE06": 3.8, "DD-PBE0": 3.5, "HISS": 2.9, "HSE06, relaxed": 3.9}, "standard_deviation": {"r²SCAN": 4.8, "HSE06": 5.2, "DD-PBE0": 5.3, "HISS": 5.6, "HSE06, relaxed": 5.2}}}